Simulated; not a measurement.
{"series": "Local modes of Si_Ga(+1) across hosts", "what_changes": "the host", "about": "These values are gathered from the members' own records, and the series may have further members that aren't given here. A pair of members is compared in the methods that have both. The methods disagree on it if two put it in opposite orders, each by more than any stated margin, and it's otherwise too close to tell if one is within that margin. Signs are counted likewise. A percentage is null where the mean size is within the margin. Agreement between methods doesn't show that they're right.", "quantities": [{"quantity": "the harmonic wavenumber of the highest local vibrational mode of the defect's light atoms and their neighbours, in cm⁻¹", "methods_and_checks": ["Plane-wave PAW DFT in VASP, by finite displacements, in cells of 64 to 224 sites. Each method relaxes the defect itself, on one fixed lattice. A mode counts as local only outside the host's phonon bands, so a defect with none may still vibrate faster than one whose mode lies in a gap between them. Another method's value is for the mode that is highest in r²SCAN, though it may not be that method's own highest. It's r²SCAN's value times their ratio, which may be from a smaller cell or fewer k-points. A small v is a vacancy. For modes of heavier atoms, r²SCAN passed a check against 45 measured lines in semiconductors, with none in an oxide. It found no mode for one. Its harmonic values of the rest were 2.0% off on average and 9% at worst, and its changes between defects in one host were 8% off, with the right sign in 269 of the 270 that were over 3%. HSE06 was about 2% off, and PBEsol and RPBE 3 to 4% too low."], "members": [{"member": "In₀.₅Ga₀.₅As, with In and Ga in alternate (001) planes (the real alloy is mostly random)", "note": "In r²SCAN it lies 32% above the host's phonon bands. The light atom with the largest share is Si (83%), which is nearest to As at 2.41 Å and As at 2.41 Å.", "r²SCAN": 353.0, "HSE06": 365.0, "PBEsol": 340.0, "RPBE": 358.0}, {"member": "crystalline InGaZnO₄, with Ga and Zn ordered in rows", "note": "In r²SCAN it lies 29% above the host's phonon bands. The light atom with the largest share is Si (42%), which is nearest to O at 1.64 Å and O at 1.66 Å.", "r²SCAN": 897.0, "HSE06": 906.0, "PBEsol": 860.0, "RPBE": 882.0}, {"member": "wurtzite GaN", "note": "In r²SCAN it lies 5% above the host's phonon bands, but so near them that the longest longitudinal optical waves, which the cell lacks, may reach it. The light atom with the largest share is Si (25%), which is nearest to N at 1.78 Å and N at 1.78 Å.", "r²SCAN": 777.0, "HSE06": 783.0, "PBEsol": 759.0, "RPBE": 776.0}, {"member": "zinc-blende GaAs", "note": "In r²SCAN it lies 31% above the host's phonon bands. The light atom with the largest share is Si (81%), which is nearest to As at 2.40 Å and As at 2.40 Å.", "r²SCAN": 374.0, "HSE06": 387.0, "PBEsol": 366.0, "RPBE": 383.0}, {"member": "zinc-blende GaP", "note": "In r²SCAN it lies 15% above the host's phonon bands. The light atom with the largest share is Si (55%), which is nearest to P at 2.29 Å and P at 2.29 Å.", "r²SCAN": 456.0, "HSE06": 467.0, "PBEsol": 446.0, "RPBE": 458.0}, {"member": "β-Ga₂O₃", "note": "In r²SCAN it lies 10% above the host's phonon bands. The light atom with the largest share is Si (37%), which is nearest to O at 1.65 Å and O at 1.65 Å.", "r²SCAN": 891.0, "HSE06": 901.0, "PBEsol": 868.0, "RPBE": 883.0}], "agreement": {"margin": 10.0, "all methods": {"on_each_member's_sign": {"agree": 6, "disagree": 0}, "on_each_pair's_order": {"agree": 14, "disagree": 0, "too_close_to_tell": 1}}, "HSE06 against r²SCAN": {"on_each_member's_sign": {"agree": 6, "disagree": 0}, "on_each_pair's_order": {"agree": 14, "disagree": 0, "too_close_to_tell": 1}, "mean_difference": 10.2, "mean_absolute_difference_as_percent_of_the_mean_size": 1.6, "mean_absolute_difference_in_changes_between_members_as_percent_of_their_mean_size": 1.0}, "PBEsol against r²SCAN": {"on_each_member's_sign": {"agree": 6, "disagree": 0}, "on_each_pair's_order": {"agree": 14, "disagree": 0, "too_close_to_tell": 1}, "mean_difference": -18.2, "mean_absolute_difference_as_percent_of_the_mean_size": 2.9, "mean_absolute_difference_in_changes_between_members_as_percent_of_their_mean_size": 4.1}, "RPBE against r²SCAN": {"on_each_member's_sign": {"agree": 6, "disagree": 0}, "on_each_pair's_order": {"agree": 14, "disagree": 0, "too_close_to_tell": 1}, "mean_difference": -1.33, "mean_absolute_difference_as_percent_of_the_mean_size": 1.1, "mean_absolute_difference_in_changes_between_members_as_percent_of_their_mean_size": 3.5}}}]}